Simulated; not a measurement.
{"material": "Fd-3m LuIr₂(100) on Pm-3m K₃OI(100)", "family": "metals on semiconductors and insulators", "design": {"substrate": "K3OI", "film": "LuIr2", "fit": 1}, "method": "One abrupt interface between two stoichiometric slabs in vacuum, at 0 K, with the film strained to the substrate. Indices are on the axes of each space group's standard setting. Each crystal was relaxed beforehand in r²SCAN+rVV10 in VASP. The learned potential PET-MAD ranked its faces and endings, and with D3 chose the arrangement, and but for magnetic metals and some other magnets set the film's thinning and inner displacements and each slab's far face, which DFT holds as they are. r²SCAN+rVV10 in our DFT code (PAW, 480 eV, dipole correction) relaxed up to 6 Å on each side of the interface, and the same atoms of each slab alone, for up to three pairs of endings. The values are those of the pair with the highest work of separation less the cost of its two cuts, which is the potential's less what the bare slabs gain in DFT. Band edges are those of the unstrained bulk crystals in HSE06, plus any spin–orbit shift from r²SCAN in VASP, lined up by the atoms' potentials in each slab's middle, and followed to the interface along any field there.", "check_against_measurements": {"summary": "The barriers were compared with published measurements on 249 pairs, whatever face was measured and with a pair's two barriers related by its measured gap, and were 0.45 eV off for electrons and 0.53 for holes (root mean square), with the largest misses on wide gaps. Their differences between two substrates under one metal beat predicting none, though for electrons only narrowly without the gaps of over 5 eV, but those between two metals on one substrate didn't: they were 0.44 eV off against 0.38, though 70% of those measured at 0.2 eV or more had the right sign. The works were compared with those of 62 pairs, mostly from liquid drops on ceramics or glass and then raised by 28% (the median by which the solid metals' calculated surface energies exceed their liquids' measured surface tensions), and were 0.76 J/m² too high on average, most of all on nitrides, SiC and diamond, and their differences were worse than predicting none (1.04 against 0.54 J/m²). The dipole is unchecked. Where two metals' barriers were calculated to differ by 0.65 eV or more, the measured difference was typically a third of that, so a ranking of metals is the calculation's, and may not hold in real contacts. The 25 electron barriers that were calculated at 0.6 eV or less, with 1.5 eV or more for holes, were 0.5 eV too low on average. About a fifth of the library was added after this comparison: most of its magnets, ordered alloys and semimetals, every crystal of over 24 atoms, and those with Pr, Nd or a noble gas. Eleven electron barriers with those metals, seven of them Cr's, were then 0.77 eV off, or 0.43 without Cr on BN, which was 2.2 eV too low. Three more were stopped unfinished.", "properties": {"electron barrier": {"bar": "missed, with an error in a change of substrate of 0.63 eV, against a bar of 0.40 and 1.31 for predicting no change", "least_change_taken_as_resolved": "0.65 eV"}, "hole barrier": {"bar": "missed, with an error in a change of substrate of 0.80 eV, against a bar of 0.40 and 1.71 for predicting no change", "least_change_taken_as_resolved": "0.8 eV"}}, "failed": {"a barrier's change between two metals on one substrate": "an error of 0.44 eV, against a bar of 0.40 and 0.38 for predicting no change", "work of separation": "an error in a change of 1.04 J/m², against a bar of 0.45 and 0.54 for predicting no change"}}, "known_limit": "Against measurements of liquid metals on crystals with a gap, this method's works of separation did worse than predicting no change. They are those of ideal, clean faces, and can be many times the measured ones, above all on diamond, SiC and nitrides. Where our DFT code holds a lanthanide's 4f shell in the core, it uses pslibrary's PAW files with an added f projector. That projector was set by agreement with VASP, so a repeat in VASP isn't wholly independent.", "warnings": ["The 4f electrons of Lu are held in the core, as for a trivalent atom, by pslibrary's PAW files with an added f projector that was set by agreement with VASP.", "Nothing tests how far the two crystals would react in time, or whether this interface could be grown. Other faces, endings or oxygen contents can give very different values."], "caution": "Some of these results are doubtful; see the notes after them.", "substrate": {"formula": "K3OI", "space_group": "Pm-3m", "lattice_lengths_A": [5.258, 5.258, 5.258], "face": "(100)", "cells_in_the_ending": 1, "outer_planes_before_relaxing": "K₂O, KI at 2.6 Å", "on_the_relaxed_bare_face": "each element's outermost atom lies at a depth of 0.0 Å for K, 0.2 Å for O and 2.7 Å for I", "hse06_gap_eV": 2.36, "r2scan_rvv10_gap_without_spin_orbit_coupling_eV": 1.57, "spin_orbit_coupling_included": true, "bare_ionisation_energy_eV": 3.18, "bare_electron_affinity_eV": 0.82}, "film": {"formula": "LuIr2", "space_group": "Fd-3m", "lattice_lengths_A": [7.431, 7.431, 7.431], "face": "(100)", "cells_in_the_ending": 1, "outer_planes_before_relaxing": "Lu, Ir₂ at 0.9 Å, Lu at 1.9 Å, Ir₂ at 2.8 Å", "on_the_relaxed_bare_face": "each element's outermost atom lies at a depth of 0.0 Å for Lu and 0.8 Å for Ir", "note": "The lattice lengths are the unstrained crystal's, and the bare levels the strained film's.", "bare_work_function_eV": 3.53}, "fit": "1 cell of LuIr₂(100) on 1 of K₃OI(100), with [01-1] along [010], in 27.6 Å² and 41 atoms; the film is strained by +0.1% and +0.1% in the plane and +0.1% along its normal", "values": {"electron_barrier_eV": -0.02, "hole_barrier_eV": 2.37, "work_of_separation_J_per_m2": 2.33, "shortest_distance_across_A": 2.04, "interface_dipole_eV": 2.73}, "standard_errors": {"electron_barrier_eV": 0.2, "hole_barrier_eV": 0.2, "interface_dipole_eV": 0.2}, "definitions": {"electron_barrier_eV": "The substrate's conduction edge less the Fermi level.", "hole_barrier_eV": "The Fermi level less the substrate's valence edge.", "work_of_separation_J_per_m2": "The energy to part the interface into two relaxed slabs, with the film still strained.", "shortest_distance_across_A": "The shortest distance between an atom of the substrate and one of the film.", "interface_dipole_eV": "How far joining raises the film's levels against the substrate's, from where a common vacuum level puts them.", "standard_errors": "Rough allowances for tied endings, a field in a slab, charge in r²SCAN's bands or a semimetal's gap on the k-mesh. They aren't statistical, and leave out the method's own error."}, "search": ["the learned potential PET-MAD, with D3's dispersion, relaxed 48 placings of 6 pairs of endings, and has a work of separation of 2.39 J/m² for this one", "K₃OI ends, before relaxing and in one cell of its face, in K₂O, KI at 2.6 Å", "LuIr₂ ends, before relaxing and in one cell of its face, in Lu, Ir₂ at 0.9 Å, Lu at 1.9 Å, Ir₂ at 2.8 Å"], "other_endings": ["in the same DFT with LuIr₂ ending in Ir, Lu at 0.9 Å, Ir₂ at 1.9 Å, Lu at 2.8 Å (the cut goes through a plane of Ir₂, and leaves it partly filled, with Ir), which ranks 0.36 J/m² behind: electron barrier 0.40 eV, hole barrier 1.95 eV, dipole +2.83 eV and work of separation 2.18 J/m², with a bare work function of 4.05 eV for LuIr₂ and Lu–O nearest across (its joined cell's furthest atom, of K, moved 0.50 Å)", "in the same DFT with LuIr₂ ending in Ir₂, Lu at 0.9 Å, Ir₂ at 1.9 Å, Lu at 2.8 Å, which ranks 0.59 J/m² behind: electron barrier 0.01 eV, hole barrier 2.35 eV, dipole +4.03 eV and work of separation 1.74 J/m², with a bare work function of 4.86 eV for LuIr₂ and Ir–O nearest across (its joined cell's furthest atom, of K, moved 0.91 Å; less sure, for charge in r²SCAN's own bands)"], "bonding": "shortest distance across 2.04 Å (Lu–O, the film's atom first); contacts within 1.17 times their covalent radii and 0.7 Å of both atoms' shortest: Lu–O 3.6 per nm² at 2.04 Å, Ir–K 7.2 per nm² at 3.39 Å, Lu–K 3.6 per nm² at 4.07 Å", "structure": {"cell_A": [[5.258, 0.0, 0.0], [0.0, 5.258, 0.0], [0.0, 0.0, 46.08]], "symbols": "K I K K O K I K K O K I K K O K I K K O Ir Ir Lu Ir Ir Lu Ir Ir Lu Ir Ir Lu Ir Ir Lu Ir Ir Lu Ir Ir Lu", "substrate_atoms": 20, "positions_from_the_learned_potential_A": [[2.63, 2.63, 6.91], [5.25, 0.0, 7.0], [0.01, 2.64, 9.5], [2.62, 0.0, 9.5], [2.63, 2.63, 9.44], [2.63, 2.63, 12.1], [0.0, 0.0, 12.1], [0.0, 2.63, 14.72], [2.63, 0.0, 14.72], [2.63, 2.63, 14.72], [2.63, 2.63, 17.35], [0.0, 0.0, 17.35], [0.0, 2.63, 19.98], [2.63, 0.0, 19.98], [2.63, 2.63, 19.98], [2.62, 2.64, 22.57], [0.0, 5.25, 22.59], [0.01, 2.61, 25.23], [2.64, 0.0, 25.1], [2.64, 2.63, 25.29], [1.25, 2.62, 39.17], [4.04, 2.63, 39.16], [0.02, 0.0, 38.5], [2.64, 3.94, 37.43], [2.64, 1.29, 37.45], [0.02, 2.63, 36.58], [3.98, 0.0, 35.62], [1.31, 0.0, 35.62], [2.64, 2.63, 34.69], [0.01, 1.31, 33.75], [0.02, 3.94, 33.75], [2.64, 0.0, 32.82], [1.34, 2.64, 31.9], [3.96, 2.63, 31.89], [0.02, 0.0, 31.04], [2.65, 3.96, 30.03], [2.65, 1.29, 30.04], [0.02, 2.63, 29.27], [4.06, 0.0, 28.21], [1.23, 0.0, 28.21], [2.64, 2.63, 27.33]], "relaxed_positions_A": [[2.63, 2.63, 6.91], [5.25, 0.0, 7.0], [0.01, 2.64, 9.5], [2.62, 0.0, 9.5], [2.63, 2.63, 9.44], [2.63, 2.63, 12.1], [0.0, 0.0, 12.1], [0.0, 2.63, 14.72], [2.63, 0.0, 14.72], [2.63, 2.63, 14.72], [2.63, 2.63, 17.35], [0.0, 0.0, 17.35], [0.0, 2.63, 19.98], [2.63, 0.0, 19.98], [2.63, 2.63, 19.98], [2.63, 2.63, 22.59], [0.0, 5.26, 22.53], [0.01, 2.61, 25.23], [2.64, -0.0, 25.15], [2.64, 2.63, 25.3], [1.25, 2.63, 39.19], [4.04, 2.63, 39.18], [0.02, 0.0, 38.52], [2.64, 3.95, 37.45], [2.64, 1.3, 37.47], [0.01, 2.63, 36.6], [3.98, 0.0, 35.64], [1.31, 0.01, 35.64], [2.64, 2.63, 34.71], [0.01, 1.31, 33.77], [0.02, 3.94, 33.77], [2.64, 0.0, 32.84], [1.34, 2.63, 31.93], [3.94, 2.63, 31.93], [0.01, 0.0, 31.03], [2.64, 3.94, 30.01], [2.64, 1.32, 30.01], [0.01, 2.63, 29.3], [4.04, 0.0, 28.23], [1.24, 0.0, 28.23], [2.64, 2.63, 27.34]], "largest_force_eV_per_A": 0.018}, "notes_on_the_results": {"warnings": ["The Fermi level has reached r²SCAN's own conduction band, whose carriers hold it back, so the barriers are less sure. The edges are read just behind the relaxed atoms.", "A negative barrier's size isn't reliable, since the edges were corrected after the charge had settled, and the k-mesh misses the band's extremum. It means that there is little or no barrier, and that the other is about the gap."]}, "run_times": ["structure search with the learned potential PET-MAD and D3 (41 atoms): 181 s on 16 vCPUs (AMD EPYC).", "r²SCAN+rVV10 potentials and edges of a bulk crystal in our DFT code (5 atoms): 9 s on 16 vCPUs (AMD EPYC).", "HSE06 band edges of a bulk crystal in our DFT code (5 atoms): 16 s on 16 vCPUs (Intel Xeon).", "r²SCAN+rVV10 relaxation of a slab in our DFT code, 6 runs (21 to 41 atoms): 49 to 639 s each on 16 vCPUs (AMD EPYC).", "r²SCAN+rVV10 single point of a slab in our DFT code, 6 runs (21 to 41 atoms): 43 to 573 s each on 16 vCPUs (AMD EPYC).", "r²SCAN+rVV10 relaxation of a slab in our DFT code (20 atoms): 39 s on 16 vCPUs (Intel Xeon).", "r²SCAN+rVV10 single point of a slab in our DFT code (20 atoms): 30 s on 16 vCPUs (Intel Xeon)."]}